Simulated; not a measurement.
{"series": "The (110) films of Cu (fcc), with F on the upper face", "what_changes": "the thickness", "about": "These values are gathered from the members' own records, and the series may have further members that aren't given here. A pair of members is compared in the methods that have both. The methods disagree on it if two put it in opposite orders, each by more than any stated margin, and it's otherwise too close to tell if one is within that margin. Signs are counted likewise. A percentage is null where the mean size is within the margin. Agreement between methods doesn't show that they're right.", "quantities": [{"quantity": "the ballistic conductance per area along [1-10], in 1/(fΩ m²)", "methods_and_checks": ["Plane-wave DFT in VASP, for perfect, free-standing cuts through the crystal, relaxed in r²SCAN, and scaled to each other method's lattice. The cover has one atom in every 2 repeats of the bare film, or 5.5 per nm². It's perfectly ordered, so it changes the bands but scatters nothing. Its atoms lie 4.4 Å apart, in rows that are 4.1 Å apart and run at 55° to [1-10] and 35° to [001]. Sizes are nominal. The ballistic conductance counts the open channels at 300 K, and isn't a resistivity. It hasn't been checked against measurements."], "members": [{"member": "0.76 nm, of Cu12F", "r²SCAN": 0.833, "PBEsol": 0.819, "RPBE": 0.814}, {"member": "1.14 nm, of Cu18F", "r²SCAN": 0.914, "PBEsol": 0.919, "RPBE": 0.875}], "agreement": {"margin": 0.04, "all methods": {"on_each_member's_sign": {"agree": 2, "disagree": 0}, "on_each_pair's_order": {"agree": 1, "disagree": 0}}, "PBEsol against r²SCAN": {"on_each_member's_sign": {"agree": 2, "disagree": 0}, "on_each_pair's_order": {"agree": 1, "disagree": 0}, "mean_difference": -0.0045, "mean_absolute_difference_as_percent_of_the_mean_size": 1.1, "mean_absolute_difference_in_changes_between_members_as_percent_of_their_mean_size": 23.5}, "RPBE against r²SCAN": {"on_each_member's_sign": {"agree": 2, "disagree": 0}, "on_each_pair's_order": {"agree": 1, "disagree": 0}, "mean_difference": -0.029, "mean_absolute_difference_as_percent_of_the_mean_size": 3.3, "mean_absolute_difference_in_changes_between_members_as_percent_of_their_mean_size": 24.7}}}, {"quantity": "the ballistic conductance per area along [001], in 1/(fΩ m²)", "methods_and_checks": ["Plane-wave DFT in VASP, for perfect, free-standing cuts through the crystal, relaxed in r²SCAN, and scaled to each other method's lattice. The cover has one atom in every 2 repeats of the bare film, or 5.5 per nm². It's perfectly ordered, so it changes the bands but scatters nothing. Its atoms lie 4.4 Å apart, in rows that are 4.1 Å apart and run at 55° to [1-10] and 35° to [001]. Sizes are nominal. The ballistic conductance counts the open channels at 300 K, and isn't a resistivity. It hasn't been checked against measurements."], "members": [{"member": "0.76 nm, of Cu12F", "r²SCAN": 0.846, "PBEsol": 0.852, "RPBE": 0.795}, {"member": "1.14 nm, of Cu18F", "r²SCAN": 0.793, "PBEsol": 0.799, "RPBE": 0.756}], "agreement": {"margin": 0.03, "all methods": {"on_each_member's_sign": {"agree": 2, "disagree": 0}, "on_each_pair's_order": {"agree": 1, "disagree": 0}}, "PBEsol against r²SCAN": {"on_each_member's_sign": {"agree": 2, "disagree": 0}, "on_each_pair's_order": {"agree": 1, "disagree": 0}, "mean_difference": 0.006, "mean_absolute_difference_as_percent_of_the_mean_size": 0.7, "mean_absolute_difference_in_changes_between_members_as_percent_of_their_mean_size": 0.0}, "RPBE against r²SCAN": {"on_each_member's_sign": {"agree": 2, "disagree": 0}, "on_each_pair's_order": {"agree": 1, "disagree": 0}, "mean_difference": -0.044, "mean_absolute_difference_as_percent_of_the_mean_size": 5.4, "mean_absolute_difference_in_changes_between_members_as_percent_of_their_mean_size": 26.4}}}, {"quantity": "the adsorption energy over half a molecule, in eV", "methods_and_checks": ["Plane-wave DFT in VASP, for perfect, free-standing cuts through the crystal, relaxed in r²SCAN, and scaled to each other method's lattice. The cover has one atom in every 2 repeats of the bare film, or 5.5 per nm². It's perfectly ordered, so it changes the bands but scatters nothing. Its atoms lie 4.4 Å apart, in rows that are 4.1 Å apart and run at 55° to [1-10] and 35° to [001]. Sizes are nominal. The ballistic conductance counts the open channels at 300 K, and isn't a resistivity. It hasn't been checked against measurements."], "members": [{"member": "0.76 nm, of Cu12F", "r²SCAN": -3.43, "PBEsol": -3.17, "RPBE": -2.97}, {"member": "1.14 nm, of Cu18F", "r²SCAN": -3.39, "PBEsol": -3.14, "RPBE": -2.94}], "agreement": {"margin": 0.03, "all methods": {"on_each_member's_sign": {"agree": 2, "disagree": 0}, "on_each_pair's_order": {"agree": 0, "disagree": 0, "too_close_to_tell": 1}}, "PBEsol against r²SCAN": {"on_each_member's_sign": {"agree": 2, "disagree": 0}, "on_each_pair's_order": {"agree": 0, "disagree": 0, "too_close_to_tell": 1}, "mean_difference": 0.255, "mean_absolute_difference_as_percent_of_the_mean_size": 7.5, "mean_absolute_difference_in_changes_between_members_as_percent_of_their_mean_size": 25.0}, "RPBE against r²SCAN": {"on_each_member's_sign": {"agree": 2, "disagree": 0}, "on_each_pair's_order": {"agree": 0, "disagree": 0, "too_close_to_tell": 1}, "mean_difference": 0.455, "mean_absolute_difference_as_percent_of_the_mean_size": 13.3, "mean_absolute_difference_in_changes_between_members_as_percent_of_their_mean_size": 25.0}}}]}